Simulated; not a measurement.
{"formula": "Rb5GdCr4O16", "space_group": "P2/m", "property": "band gap", "method": {"name": "HSE06, without phonons or spin–orbit coupling", "program": "dft", "known_error": "We have no test on chromates, and in our tests on 35 oxides of other early transition metals with wide gaps, HSE06 lay 1.0 eV above the measured edge of absorption on average."}, "notes": ["The least direct gap is taken within one spin.", "The chromate ion also absorbs light below this gap, by an excitation within the ion, so the gap is no edge of absorption.", "HSE06 with spin–orbit coupling isn't set up here for magnets.", "Coordinates of k are in the reciprocal axes of the conventional cell.", "The remaining notes are on the crystal's structure and ground state.", "r²SCAN can choose the wrong magnetic order, or give one to a crystal that really has none."], "caution": "The crystal's structure or ground state is in some doubt; see the notes after the results.", "structure": {"cell": {"a": 8.018, "b": 5.869, "c": 9.696, "beta": 109.68}, "sites": [["Rb", "1a", 0, 0, 0], ["Rb", "2m", 0.4073, 0, 0.8032], ["Rb", "2n", 0.122, 0.5, 0.7079], ["Gd", "1h", 0.5, 0.5, 0.5], ["Cr", "2m", 0.2095, 0, 0.3989], ["Cr", "2n", 0.2999, 0.5, 0.1035], ["O", "2m", -0.0048, 0, 0.3257], ["O", "2m", 0.2945, 0, 0.272], ["O", "2n", 0.1274, 0.5, 0.1543], ["O", "2n", 0.4824, 0.5, 0.2568], ["O", "4o", 0.2802, 0.2353, 0.5002], ["O", "4o", 0.2981, 0.2762, 0.0034]], "relaxed_in": "r²SCAN", "starting_structure": "a guess, made by putting other elements into another crystal's structure, and relaxing or resizing it with learned potentials"}, "values": {"band_gap_eV": 3.88, "gap_type": "indirect", "valence_top_at": "zone-boundary point k = (0.5, 0, −0.5)", "conduction_bottom_at": "zone-boundary point k = (0, 0.5, 0.5)", "least_direct_gap_eV": 3.94, "least_direct_gap_at": "zone-boundary point k = (0, 0.5, 0.5)", "band_gap_with_spin_orbit_eV": null}, "ground_state": {"method": "r²SCAN", "program": "dft", "energy_above_hull_meV_per_atom": 0, "band_gap_eV": 2.7, "magnetic_order": "ferromagnetic", "kind_of_order_is_decided_in_this_method": false}, "notes_on_the_results": {"notes": ["Both edges belong to the majority spin.", "The remaining notes are on the crystal's structure and ground state.", "The magnetic order is undecided, since the lowest states are too close to rank with confidence."]}, "run_times": {"this_property": ["HSE06 single point with band energies (26 atoms, 18 k-points, bands at 7 k-points, spin-polarised): 70 s on 16 vCPUs (Intel Xeon)."]}}